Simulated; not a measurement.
{"material": "Fm-3m TaN(100) on Pnma LaAsTe(101)", "family": "metals on semiconductors and insulators", "design": {"substrate": "LaAsTe", "film": "TaN Fm-3m", "fit": 1}, "method": "One abrupt interface between two stoichiometric slabs in vacuum, at 0 K, with the film strained to the substrate. Indices are on the axes of each space group's standard setting. Each crystal was relaxed beforehand in r²SCAN+rVV10 in VASP. The learned potential PET-MAD ranked its faces and endings, and with D3 chose the arrangement, and but for magnetic metals and some other magnets set the film's thinning and inner displacements and each slab's far face, which DFT holds as they are. r²SCAN+rVV10 in our DFT code (PAW, 480 eV, dipole correction) relaxed up to 6 Å on each side of the interface, and the same atoms of each slab alone, for up to three pairs of endings. The values are those of the pair with the highest work of separation less the cost of its two cuts, which is the potential's less what the bare slabs gain in DFT. Band edges are those of the unstrained bulk crystals in HSE06, plus any spin–orbit shift, lined up by the atoms' potentials in each slab's middle, and followed to the interface along any field there. The spin–orbit shifts of LaAsTe are HSE06's own, on that build. They're how far the whole zone's edges move, against the mean potential, when the coupling is turned on.", "check_against_measurements": {"summary": "The barriers were compared with published measurements on 249 pairs, whatever face was measured and with a pair's two barriers related by its measured gap, and were 0.45 eV off for electrons and 0.53 for holes (root mean square), with the largest misses on wide gaps. Their differences between two substrates under one metal beat predicting none, though for electrons only narrowly without the gaps of over 5 eV, but those between two metals on one substrate didn't: they were 0.44 eV off against 0.38, though 70% of those measured at 0.2 eV or more had the right sign. The works were compared with those of 62 pairs, mostly from liquid drops on ceramics or glass and then raised by 28% (the median by which the solid metals' calculated surface energies exceed their liquids' measured surface tensions), and were 0.76 J/m² too high on average, most of all on nitrides, SiC and diamond, and their differences were worse than predicting none (1.04 against 0.54 J/m²). The dipole is unchecked. Where two metals' barriers were calculated to differ by 0.65 eV or more, the measured difference was typically a third of that, so a ranking of metals is the calculation's, and may not hold in real contacts. The 25 electron barriers that were calculated at 0.6 eV or less, with 1.5 eV or more for holes, were 0.5 eV too low on average. About a fifth of the library was added after this comparison: most of its magnets, ordered alloys and semimetals, every crystal of over 24 atoms, and those with Pr, Nd or a noble gas. Eleven electron barriers with those metals, seven of them Cr's, were then 0.77 eV off, or 0.43 without Cr on BN, which was 2.2 eV too low. Three more were stopped unfinished.", "properties": {"electron barrier": {"bar": "missed, with an error in a change of substrate of 0.63 eV, against a bar of 0.40 and 1.31 for predicting no change", "least_change_taken_as_resolved": "0.65 eV"}, "hole barrier": {"bar": "missed, with an error in a change of substrate of 0.80 eV, against a bar of 0.40 and 1.71 for predicting no change", "least_change_taken_as_resolved": "0.8 eV"}}, "failed": {"a barrier's change between two metals on one substrate": "an error of 0.44 eV, against a bar of 0.40 and 0.38 for predicting no change", "work of separation": "an error in a change of 1.04 J/m², against a bar of 0.45 and 0.54 for predicting no change"}}, "known_limit": "Against measurements of liquid metals on crystals with a gap, this method's works of separation did worse than predicting no change. They are those of ideal, clean faces, and can be many times the measured ones, above all on diamond, SiC and nitrides.", "warnings": ["Nothing tests how far the two crystals would react in time, or whether this interface could be grown. Other faces, endings or oxygen contents can give very different values."], "caution": "Some of these results are doubtful; see the notes after them.", "substrate": {"formula": "LaAsTe", "space_group": "Pnma", "lattice_lengths_A": [7.898, 4.183, 10.36], "face": "(101)", "cells_in_the_ending": 1, "outer_planes_before_relaxing": "LaTe, Te at 1.2 Å, LaAs at 2.0 Å, As at 2.5 Å", "on_the_relaxed_bare_face": "each element's outermost atom lies at a depth of 0.0 Å for Te, 0.4 Å for La and 2.1 Å for As", "hse06_gap_eV": 0.4, "r2scan_rvv10_gap_without_spin_orbit_coupling_eV": 0.27, "spin_orbit_coupling_included": true, "bare_ionisation_energy_eV": 4.15, "bare_electron_affinity_eV": 3.75}, "film": {"formula": "TaN", "space_group": "Fm-3m", "lattice_lengths_A": [4.389, 4.389, 4.389], "face": "(100)", "cells_in_the_ending": 1, "outer_planes_before_relaxing": "TaN, TaN at 2.2 Å", "on_the_relaxed_bare_face": "each element's outermost atom lies at a depth of 0.0 Å for N and 0.4 Å for Ta", "note": "The lattice lengths are the unstrained crystal's, and the bare levels the strained film's.", "bare_work_function_eV": 3.14}, "fit": "6 cells of TaN(100) on 1 of LaAsTe(101), with [001] along [010], in 54.5 Å² and 120 atoms; the film is strained by −1.1% and −4.7% in the plane and +1.7% along its normal", "values": {"electron_barrier_eV": 0.13, "hole_barrier_eV": 0.27, "work_of_separation_J_per_m2": 1.12, "shortest_distance_across_A": 2.64, "interface_dipole_eV": -0.74}, "standard_errors": {"electron_barrier_eV": 0.2, "hole_barrier_eV": 0.2, "interface_dipole_eV": 0.2}, "definitions": {"electron_barrier_eV": "The substrate's conduction edge less the Fermi level.", "hole_barrier_eV": "The Fermi level less the substrate's valence edge.", "work_of_separation_J_per_m2": "The energy to part the interface into two relaxed slabs, with the film still strained.", "shortest_distance_across_A": "The shortest distance between an atom of the substrate and one of the film.", "interface_dipole_eV": "How far joining raises the film's levels against the substrate's, from where a common vacuum level puts them.", "standard_errors": "Rough allowances for tied endings, a field in a slab, charge in r²SCAN's bands or a semimetal's gap on the k-mesh. They aren't statistical, and leave out the method's own error."}, "search": ["the learned potential PET-MAD, with D3's dispersion, relaxed 32 placings, and has a work of separation of 0.84 J/m² for this one", "LaAsTe ends, before relaxing and in one cell of its face, in LaTe, Te at 1.2 Å, LaAs at 2.0 Å, As at 2.5 Å", "TaN ends, before relaxing and in one cell of its face, in TaN, TaN at 2.2 Å"], "other_endings": [], "bonding": "shortest distance across 2.64 Å (N–La, the film's atom first); contacts within 1.17 times their covalent radii and 0.7 Å of both atoms' shortest: N–La 1.8 per nm² at 2.64 Å, Ta–Te 3.7 per nm² at 2.86–2.97 Å", "structure": {"cell_A": [[4.183, 0.0, 0.0], [0.0, 13.027, 0.0], [0.0, 0.0, 51.84]], "symbols": "Te La Te As La As As La As Te La Te Te La Te As La As As La As Te La Te Te La Te As La As As La As Te La Te Te La Te As La As As La As Te La Te Ta N Ta N Ta N Ta N Ta N Ta N Ta N Ta N Ta N Ta N Ta N Ta N Ta N Ta N Ta N Ta N Ta N Ta N Ta N Ta N Ta N Ta N Ta N Ta N Ta N Ta N Ta N Ta N Ta N Ta N Ta N Ta N Ta N Ta N Ta N Ta N", "substrate_atoms": 48, "positions_from_the_learned_potential_A": [[3.12, 1.3, 6.64], [1.03, 3.66, 7.16], [1.06, 6.74, 7.88], [3.13, 10.32, 8.7], [1.04, 12.83, 8.74], [3.12, 4.44, 9.27], [1.04, 2.94, 9.95], [3.14, 7.63, 10.18], [1.04, 10.19, 10.23], [3.14, 0.51, 11.11], [3.14, 3.69, 12.24], [1.05, 6.17, 12.3], [3.14, 9.54, 13.03], [1.05, 12.01, 13.09], [1.05, 2.14, 14.19], [3.14, 5.56, 15.01], [1.05, 8.07, 15.04], [3.14, 12.71, 15.49], [1.05, 11.23, 16.12], [3.14, 2.85, 16.56], [1.05, 5.35, 16.6], [3.14, 8.78, 17.42], [3.14, 11.93, 18.52], [1.05, 1.38, 18.58], [3.14, 4.75, 19.31], [1.05, 7.22, 19.37], [1.05, 10.38, 20.47], [3.14, 0.77, 21.29], [1.05, 3.28, 21.33], [3.14, 7.92, 21.77], [1.05, 6.44, 22.4], [3.14, 11.09, 22.84], [1.05, 0.56, 22.88], [3.14, 3.99, 23.7], [3.14, 7.14, 24.8], [1.05, 9.62, 24.86], [3.14, 12.99, 25.59], [1.05, 2.43, 25.65], [1.05, 5.61, 26.75], [3.13, 9.08, 27.67], [1.04, 11.56, 27.77], [3.13, 3.16, 27.96], [1.04, 1.71, 28.58], [3.14, 6.42, 29.03], [1.04, 8.89, 29.23], [3.13, 12.15, 30.34], [3.14, 2.28, 30.8], [1.05, 4.91, 30.93], [1.03, 12.12, 44.82], [3.12, 12.12, 45.2], [3.12, 12.15, 42.87], [1.03, 12.15, 42.6], [1.02, 12.12, 40.32], [3.12, 12.12, 40.62], [3.12, 12.07, 38.34], [1.02, 12.19, 38.0], [1.02, 12.15, 35.66], [3.11, 12.07, 36.22], [3.12, 12.14, 33.22], [1.03, 12.13, 33.28], [1.03, 3.44, 44.82], [3.12, 3.44, 45.2], [3.12, 3.46, 42.87], [1.03, 3.46, 42.6], [1.02, 3.44, 40.32], [3.12, 3.43, 40.62], [3.12, 3.35, 38.35], [1.02, 3.52, 38.05], [1.03, 3.52, 35.86], [3.12, 3.32, 36.11], [3.11, 3.5, 33.89], [1.02, 3.39, 33.64], [3.12, 1.27, 44.82], [1.03, 1.27, 45.2], [1.03, 1.29, 42.87], [3.12, 1.29, 42.6], [3.12, 1.26, 40.32], [1.02, 1.26, 40.62], [1.02, 1.32, 38.33], [3.11, 1.2, 37.99], [3.12, 1.14, 35.72], [1.02, 1.33, 36.06], [1.03, 1.21, 33.8], [3.12, 1.33, 33.38], [1.03, 7.78, 44.82], [3.12, 7.78, 45.2], [3.12, 7.81, 42.87], [1.03, 7.81, 42.6], [1.02, 7.78, 40.32], [3.12, 7.78, 40.62], [3.12, 7.73, 38.35], [1.02, 7.88, 38.02], [1.03, 7.84, 35.8], [3.12, 7.73, 36.06], [3.12, 7.88, 33.85], [1.03, 7.82, 33.5], [3.12, 5.61, 44.82], [1.03, 5.61, 45.2], [1.03, 5.63, 42.87], [3.12, 5.63, 42.6], [3.12, 5.61, 40.32], [1.02, 5.61, 40.62], [1.02, 5.7, 38.35], [3.11, 5.53, 38.05], [3.12, 5.53, 35.83], [1.02, 5.7, 36.11], [1.03, 5.61, 33.77], [3.12, 5.7, 33.59], [3.12, 9.95, 44.82], [1.03, 9.95, 45.2], [1.03, 9.98, 42.87], [3.12, 9.98, 42.6], [3.12, 9.95, 40.32], [1.02, 9.95, 40.62], [1.02, 10.03, 38.34], [3.11, 9.89, 38.0], [3.12, 9.97, 35.75], [1.03, 9.99, 36.05], [1.03, 10.01, 33.78], [3.12, 9.99, 33.35]], "relaxed_positions_A": [[3.12, 1.3, 6.64], [1.03, 3.66, 7.16], [1.06, 6.74, 7.88], [3.13, 10.32, 8.7], [1.04, 12.83, 8.74], [3.12, 4.44, 9.27], [1.04, 2.94, 9.95], [3.14, 7.63, 10.18], [1.04, 10.19, 10.23], [3.14, 0.51, 11.11], [3.14, 3.69, 12.24], [1.05, 6.17, 12.3], [3.14, 9.54, 13.03], [1.05, 12.01, 13.09], [1.05, 2.14, 14.19], [3.14, 5.56, 15.01], [1.05, 8.07, 15.04], [3.14, 12.71, 15.49], [1.05, 11.23, 16.12], [3.14, 2.85, 16.56], [1.05, 5.35, 16.6], [3.14, 8.78, 17.42], [3.14, 11.93, 18.52], [1.05, 1.38, 18.58], [3.14, 4.75, 19.31], [1.05, 7.22, 19.37], [1.05, 10.38, 20.47], [3.14, 0.77, 21.29], [1.05, 3.28, 21.33], [3.14, 7.92, 21.77], [1.05, 6.44, 22.4], [3.14, 11.09, 22.84], [1.05, 0.56, 22.88], [3.14, 3.99, 23.7], [3.14, 7.14, 24.8], [1.05, 9.62, 24.86], [3.14, 12.99, 25.59], [1.05, 2.43, 25.65], [1.05, 5.58, 26.71], [3.14, 9.07, 27.57], [1.05, 11.6, 27.84], [3.14, 3.16, 27.98], [1.05, 1.7, 28.59], [3.14, 6.37, 28.98], [1.05, 8.85, 29.18], [3.14, 12.08, 30.4], [3.14, 2.21, 30.9], [1.05, 4.81, 30.83], [1.06, 12.41, 44.95], [3.15, 12.41, 45.33], [3.15, 12.44, 43.01], [1.05, 12.44, 42.73], [1.05, 12.41, 40.45], [3.14, 12.41, 40.76], [3.14, 12.42, 38.46], [1.05, 12.39, 38.05], [1.05, 12.39, 35.71], [3.14, 12.38, 36.34], [3.14, 12.27, 33.36], [1.05, 12.26, 33.2], [1.06, 3.73, 44.95], [3.15, 3.73, 45.33], [3.15, 3.75, 43.01], [1.05, 3.75, 42.73], [1.05, 3.73, 40.45], [3.14, 3.72, 40.76], [3.14, 3.67, 38.48], [1.05, 3.75, 38.11], [1.05, 3.87, 35.82], [3.14, 3.62, 36.05], [3.14, 3.84, 33.87], [1.05, 3.57, 33.69], [3.15, 1.56, 44.95], [1.06, 1.56, 45.33], [1.05, 1.58, 43.01], [3.14, 1.58, 42.73], [3.14, 1.56, 40.45], [1.05, 1.55, 40.76], [1.05, 1.56, 38.44], [3.14, 1.54, 38.01], [3.14, 1.37, 35.74], [1.05, 1.62, 36.06], [1.05, 1.27, 33.73], [3.14, 1.54, 33.45], [1.06, 8.07, 44.95], [3.15, 8.07, 45.33], [3.15, 8.1, 43.01], [1.05, 8.1, 42.73], [1.05, 8.07, 40.45], [3.14, 8.07, 40.76], [3.14, 8.09, 38.42], [1.05, 8.09, 37.95], [1.05, 7.96, 35.74], [3.14, 8.13, 36.06], [3.14, 7.93, 33.81], [1.05, 8.01, 33.28], [3.15, 5.9, 44.95], [1.06, 5.9, 45.33], [1.05, 5.92, 43.01], [3.14, 5.92, 42.73], [3.14, 5.9, 40.45], [1.05, 5.9, 40.76], [1.05, 5.96, 38.48], [3.14, 5.88, 38.07], [3.14, 5.9, 35.78], [1.05, 5.92, 36.37], [1.05, 5.85, 33.49], [3.14, 5.88, 33.28], [3.15, 10.24, 44.95], [1.06, 10.24, 45.33], [1.05, 10.27, 43.01], [3.14, 10.27, 42.73], [3.14, 10.24, 40.45], [1.05, 10.24, 40.76], [1.05, 10.2, 38.45], [3.14, 10.25, 37.99], [3.14, 10.38, 35.71], [1.05, 10.18, 36.01], [1.05, 10.14, 33.76], [3.14, 10.08, 33.43]], "largest_force_eV_per_A": 0.068}, "notes_on_the_results": {"warnings": ["The Fermi level has reached r²SCAN's own conduction band, whose carriers hold it back, so the barriers are less sure. The edges are read just behind the relaxed atoms.", "The comparison with measurements had no search of the whole zone, and took every spin–orbit shift from r²SCAN, so it doesn't test how the edges of LaAsTe are found here."]}, "run_times": ["structure search with the learned potential PET-MAD and D3 (120 atoms): 216 s on 16 vCPUs (AMD EPYC).", "r²SCAN+rVV10 potentials and edges of a bulk crystal in our DFT code (12 atoms): 10 s on 16 vCPUs (Intel Xeon).", "HSE06 band edges of a bulk crystal in our DFT code (12 atoms): 24 s on 16 vCPUs (AMD EPYC).", "r²SCAN+rVV10 relaxation of a slab in our DFT code, 4 runs (48 to 120 atoms): 77 to 1,729 s each on 16 vCPUs (AMD EPYC, Intel Xeon).", "r²SCAN+rVV10 single point of a slab in our DFT code (120 atoms): 207 s on 60 vCPUs (Intel Xeon).", "r²SCAN+rVV10 single point of a slab in our DFT code, 2 runs (48 to 72 atoms): 80 to 140 s each on 16 vCPUs (AMD EPYC, Intel Xeon).", "HSE06 band edges of LaAsTe, at listed points and over the zone, in our DFT code (12 atoms): 36 s on 16 vCPUs (AMD EPYC).", "HSE06 band edges of LaAsTe over the zone, without and with spin–orbit coupling, each started from r²SCAN, in our DFT code (12 atoms): 912 s on 16 vCPUs (Intel Xeon)."]}